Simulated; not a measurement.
{"property": "ideal tensile strength", "host": "PtAl2", "host_structure": "fluorite-type", "load": "tension along [2 1 0]", "series": ["Ideal strengths of fluorite-type PtAl2", "The ideal strength of fluorite-type crystals in tension along [2 1 0]"], "definition": "The crystal is stretched along [2 1 0], which is z, with its atoms and the other five stresses relaxed. The x axis is along [0 0 1]. The ideal strength is the first peak of the true stress against the engineering strain, along a path that keeps the cell's periodicity and the symmetry that the load leaves. It is an upper bound for a crystal with no defects, and real ones usually fail far below it.", "method": "r²SCAN, PBEsol and RPBE each relaxed the crystal and followed its own path, in VASP 6.6.1 (a patched build), in a cell of 3 atoms with 2,744 k-points and Methfessel–Paxton smearing of 0.2 eV. All values are from plane waves to 600 eV and the PAW datasets Pt_sv_GW and Al. Stresses were corrected for the basis's Pulay stress. An optimiser of ours relaxed whatever the load's symmetry leaves free, until what was left should change the stress by about 1% or 0.02 GPa, though a point, even the peak, can be some 6% high where the crystal is about to give way. The highest point was then nudged, within that symmetry, and relaxed again more tightly. A fall of under 2% or 0.12 GPa isn't counted as a peak. The peak is the highest calculated point, so its strain can be off by half a step, and its stress can be about 2% low. The runs had no spin, and at the highest stress a start from parallel moments found no lower state. r²SCAN's path was tested near its highest stress, and further back if it was unstable there. The test took the phonons by finite displacements (Phonopy), at the 8 wavevectors of a supercell of 24 atoms with 160 k-points, and long waves in every direction from the elastic constants under that stress. It misses instabilities at other wavevectors, and any that has healed by that strain. Wavevectors are in the conventional cell's reciprocal vectors. A long wave's stiffness isn't given where a phonon at Γ is imaginary. There is no spin–orbit coupling, zero-point motion or temperature.", "known_errors": "On the cases calculated so far, the main method missed its check against published measurements, most of them taken from abstracts or at second hand: the limit in tension should be at least the strength of the best whiskers, nanowires and sheets, and was 2.4 times that at the median of 31 axes. But it was over 10% below in 5, mostly fcc metals along [1 1 0], whose measurements are themselves doubtful. Over all, the order was right in 84% of the pairs whose measurements differ by over 30%. In a sample of cases, a finer k-mesh with less smearing moved most peaks by under 1%, but several metals' by up to 7%. Where a curve pauses, the mesh can also decide whether that pause counts as the first peak, and so change the value severalfold. Single points in a second code, our DFT code, on the same structures gave most peak stresses within 2%, and all over 1 GPa within 6%. A metal's first slope is less certain than its peak. ", "peak_stress_GPa": {"r2SCAN": 27.6, "PBEsol": 26.5, "RPBE": 22.7}, "agreement": "The methods span 4.9 GPa, or 19% of their mean size.", "strain_at_the_peak_percent": {"r2SCAN": 32.5, "PBEsol": 32.5, "RPBE": 32.5}, "how_the_path_ends": {"r2SCAN, PBEsol and RPBE": "The stress passes through a smooth peak."}, "earlier_instability": "In r²SCAN the path becomes unstable at about 8.3% strain and 9.46 GPa, which is 34% of its highest stress, by a long elastic wave that runs along about (1, 0, 0) in x, y and z and moves the atoms along (0, -0.9, 0.5). Beyond that the crystal would leave this path. It may fail there, or turn into a less symmetric form that carries more, which wasn't followed.", "peak_stress_over_modulus_under_this_load_r2SCAN": 0.242, "unstrained_crystal": {"space_group": "Fm-3m (225)", "conventional_cell_to_which_the_indices_refer": {"r2SCAN": {"a_ang": 5.899}, "PBEsol": {"a_ang": 5.896}, "RPBE": {"a_ang": 5.977}}, "modulus_under_this_load_from_the_elastic_constants_r2SCAN_GPa": 114, "the_same_from_a_parabola_through_the_path's_first_three_points_r2SCAN_GPa": 116, "structure_r2SCAN": {"cell_ang": [[2.949, -2.638, 1.319], [2.949, 1.319, 2.638], [0.0, -1.319, 3.957]], "atoms_ang": ["Pt 0.000 0.000 0.000", "Al 1.475 -0.660 1.979", "Al 4.424 -1.979 5.936"]}}, "path_r2SCAN": {"columns": ["strain_percent", "stress_GPa", "energy_meV_per_atom", "volume_change_percent", "strain_along_x_percent", "strain_along_y_percent", "the_Al–Al_bond_that_stretches_most_ang"], "rows": ["0.0 | 0.0 | 0.0 | 0.0 | 0.0 | 0.0 | 2.949", "1.0 | 1.16 | 0.6 | 0.3 | -0.4 | -0.3 | 2.975", "2.5 | 2.89 | 3.8 | 0.7 | -1.0 | -0.8 | 3.015", "5.0 | 5.88 | 15.2 | 1.4 | -1.9 | -1.5 | 3.087", "7.5 | 8.66 | 33.8 | 2.2 | -2.8 | -2.2 | 3.165", "10.0 | 11.1 | 58.7 | 2.8 | -3.7 | -2.9 | 3.246", "12.5 | 13.4 | 89.1 | 3.5 | -4.7 | -3.4 | 3.331", "15.0 | 15.9 | 124.9 | 4.2 | -5.5 | -4.1 | 3.408", "17.5 | 18.6 | 166.4 | 5.2 | -6.1 | -4.6 | 3.483", "20.0 | 20.9 | 213.3 | 6.2 | -6.8 | -5.1 | 3.559", "22.5 | 23.0 | 265.0 | 7.2 | -7.3 | -5.6 | 3.631", "25.0 | 24.9 | 320.7 | 8.3 | -7.6 | -6.2 | 3.697", "27.5 | 26.3 | 379.9 | 9.7 | -7.9 | -6.6 | 3.761", "30.0 | 27.2 | 441.2 | 10.8 | -8.2 | -7.2 | 3.825", "32.5 | 27.6 | 503.4 | 12.1 | -8.5 | -7.6 | 3.886", "35.0 | 27.3 | 565.4 | 13.4 | -8.7 | -8.0 | 3.939", "37.5 | 26.1 | 625.3 | 14.8 | -8.8 | -8.4 | 3.983"]}, "tests_of_stability_r2SCAN": {"columns": ["strain_percent", "lowest_phonon", "stiffness_of_the_softest_long_wave_GPa"], "rows": ["7.5 | 1.30 THz at q = (0.5, -0.5, 0.5) | 5.5", "10.0 | 0.56 THz at q = (0.5, -0.5, 0.5) | -11.3", "12.5 | 1.09i THz at q = (0.5, -0.5, 0.5) | -17.6", "20.0 | 1.94i THz at q = (0.5, -0.5, 0.5) | -22.3", "30.0 | 3.61i THz at q = (0, 1, 0) | –"]}, "path_PBEsol_strain_percent_and_stress_GPa": "0.0 -0.01; 1.0 1.1; 2.5 2.75; 5.0 5.61; 7.5 8.25; 10.0 10.6; 12.5 12.8; 15.0 15.2; 17.5 17.7; 20.0 20.1; 22.5 22.1; 25.0 23.9; 27.5 25.3; 30.0 26.2; 32.5 26.5; 35.0 26.0; 37.5 24.5", "path_RPBE_strain_percent_and_stress_GPa": "0.0 0.01; 1.0 1.0; 2.5 2.46; 5.0 4.97; 7.5 7.29; 10.0 9.35; 12.5 11.4; 15.0 13.5; 17.5 15.6; 20.0 17.7; 22.5 19.4; 25.0 20.9; 27.5 22.1; 30.0 22.7; 32.5 22.7; 35.0 22.1", "at_the_highest_stress_r2SCAN": {"space_group": "C2/m (12)", "stresses_xx_yy_zz_yz_xz_xy_GPa_tension_positive": [0.0, 0.01, 27.6, 0.0, 0.0, 0.0], "bonds_in_the_cell_with_their_lengths_unstrained_and_here_ang": ["2 Al–Al: 2.95 to 3.89", "4 Pt–Al: 2.55 to 2.92", "4 Pt–Al: 2.55 to 2.56", "2 Al–Al: 2.95 to 2.79", "1 Al–Al: 2.95 to 2.74", "1 Al–Al: 2.95 to 2.66"], "structure": {"cell_ang": [[2.698, -2.439, 1.36], [2.698, 1.219, 3.69], [0.0, -1.219, 5.049]], "atoms_ang": ["Pt 0.000 0.000 0.000", "Al 1.329 -0.610 2.525", "Al 4.068 -1.829 7.574"]}}, "run_times": ["r²SCAN relaxation of the crystal, in VASP (3 atoms): 270 s on 16 vCPUs (AMD EPYC).", "r²SCAN relaxations along the path, in VASP, 4 runs (3 atoms): 730 to 1,347 s each on 16 vCPUs (AMD EPYC, Intel Xeon).", "r²SCAN single point at the peak, and a trial of moments, in VASP (3 atoms): 730 s on 16 vCPUs (AMD EPYC).", "r²SCAN phonons and stiffness of the unstrained crystal, in VASP (24 atoms): 1,418 s on 32 vCPUs (AMD EPYC).", "r²SCAN phonons and stiffness of the strained crystal, in VASP, 5 runs (24 atoms): 4,346 to 7,877 s each on 32 vCPUs (AMD EPYC).", "PBEsol relaxation of the crystal, in VASP (3 atoms): 20 s on 16 vCPUs (Intel Xeon).", "PBEsol relaxations along the path, in VASP (3 atoms): 977 s on 16 vCPUs (AMD EPYC).", "RPBE relaxation of the crystal, in VASP (3 atoms): 33 s on 16 vCPUs (AMD EPYC).", "RPBE relaxations along the path, in VASP (3 atoms): 756 s on 16 vCPUs (Intel Xeon)."]}